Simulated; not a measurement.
{"material": "P4/mmm PdHg(101) on P-42₁m AgYTe₂(100)", "family": "metals on semiconductors and insulators", "design": {"substrate": "AgYTe2", "film": "PdHg", "fit": 1}, "method": "One abrupt interface between two stoichiometric slabs in vacuum, at 0 K, with the film strained to the substrate. Indices are on the axes of each space group's standard setting. Each crystal was relaxed beforehand in r²SCAN+rVV10 in VASP. The learned potential PET-MAD ranked its faces and endings, and with D3 chose the arrangement, and but for magnetic metals and some other magnets set the film's thinning and inner displacements and each slab's far face, which DFT holds as they are. r²SCAN+rVV10 in our DFT code (PAW, 480 eV, dipole correction) relaxed up to 6 Å on each side of the interface, and the same atoms of each slab alone, for up to three pairs of endings. The values are those of the pair with the highest work of separation less the cost of its two cuts, which is the potential's less what the bare slabs gain in DFT. Band edges are those of the unstrained bulk crystals in HSE06, plus any spin–orbit shift from r²SCAN in VASP, lined up by the atoms' potentials in each slab's middle, and followed to the interface along any field there.", "check_against_measurements": {"summary": "The barriers were compared with published measurements on 249 pairs, whatever face was measured and with a pair's two barriers related by its measured gap, and were 0.45 eV off for electrons and 0.53 for holes (root mean square), with the largest misses on wide gaps. Their differences between two substrates under one metal beat predicting none, though for electrons only narrowly without the gaps of over 5 eV, but those between two metals on one substrate didn't: they were 0.44 eV off against 0.38, though 70% of those measured at 0.2 eV or more had the right sign. The works were compared with those of 62 pairs, mostly from liquid drops on ceramics or glass and then raised by 28% (the median by which the solid metals' calculated surface energies exceed their liquids' measured surface tensions), and were 0.76 J/m² too high on average, most of all on nitrides, SiC and diamond, and their differences were worse than predicting none (1.04 against 0.54 J/m²). The dipole is unchecked. Where two metals' barriers were calculated to differ by 0.65 eV or more, the measured difference was typically a third of that, so a ranking of metals is the calculation's, and may not hold in real contacts. The 25 electron barriers that were calculated at 0.6 eV or less, with 1.5 eV or more for holes, were 0.5 eV too low on average. About a fifth of the library was added after this comparison: most of its magnets, ordered alloys and semimetals, every crystal of over 24 atoms, and those with Pr, Nd or a noble gas. Eleven electron barriers with those metals, seven of them Cr's, were then 0.77 eV off, or 0.43 without Cr on BN, which was 2.2 eV too low. Three more were stopped unfinished.", "properties": {"electron barrier": {"bar": "missed, with an error in a change of substrate of 0.63 eV, against a bar of 0.40 and 1.31 for predicting no change", "least_change_taken_as_resolved": "0.65 eV"}, "hole barrier": {"bar": "missed, with an error in a change of substrate of 0.80 eV, against a bar of 0.40 and 1.71 for predicting no change", "least_change_taken_as_resolved": "0.8 eV"}}, "failed": {"a barrier's change between two metals on one substrate": "an error of 0.44 eV, against a bar of 0.40 and 0.38 for predicting no change", "work of separation": "an error in a change of 1.04 J/m², against a bar of 0.45 and 0.54 for predicting no change"}}, "known_limit": "Against measurements of liquid metals on crystals with a gap, this method's works of separation did worse than predicting no change. They are those of ideal, clean faces, and can be many times the measured ones, above all on diamond, SiC and nitrides.", "warnings": ["Nothing tests how far the two crystals would react in time, or whether this interface could be grown. Other faces, endings or oxygen contents can give very different values."], "caution": "Some of these results are doubtful; see the notes after them.", "substrate": {"formula": "AgYTe2", "space_group": "P-42_1m", "lattice_lengths_A": [7.124, 7.124, 4.634], "face": "(100)", "cells_in_the_ending": 1, "outer_planes_before_relaxing": "Te, AgY at 1.4 Å, Te at 2.9 Å", "on_the_relaxed_bare_face": "each element's outermost atom lies at a depth of 0.0 Å for Te, 1.6 Å for Y and 2.1 Å for Ag", "hse06_gap_eV": 1.44, "r2scan_rvv10_gap_without_spin_orbit_coupling_eV": 1.08, "spin_orbit_coupling_included": true, "bare_ionisation_energy_eV": 5.85, "bare_electron_affinity_eV": 4.41}, "film": {"formula": "PdHg", "space_group": "P4/mmm", "lattice_lengths_A": [3.03, 3.03, 3.791], "face": "(101)", "cells_in_the_ending": 1, "outer_planes_before_relaxing": "PdHg, PdHg at 2.4 Å", "on_the_relaxed_bare_face": "each element's outermost atom lies at a depth of 0.0 Å for Hg and 0.3 Å for Pd", "note": "The lattice lengths are the unstrained crystal's, and the bare levels the strained film's.", "bare_work_function_eV": 4.69}, "fit": "9 cells of PdHg(101) on 4 of AgYTe₂(100), with [010] along [001], in 132.1 Å² and 202 atoms; the film is strained by +2.0% and −2.1% in the plane and +0.1% along its normal", "values": {"electron_barrier_eV": 0.96, "hole_barrier_eV": 0.47, "work_of_separation_J_per_m2": 0.94, "shortest_distance_across_A": 2.63, "interface_dipole_eV": -0.68}, "standard_errors": {}, "definitions": {"electron_barrier_eV": "The substrate's conduction edge less the Fermi level.", "hole_barrier_eV": "The Fermi level less the substrate's valence edge.", "work_of_separation_J_per_m2": "The energy to part the interface into two relaxed slabs, with the film still strained.", "shortest_distance_across_A": "The shortest distance between an atom of the substrate and one of the film.", "interface_dipole_eV": "How far joining raises the film's levels against the substrate's, from where a common vacuum level puts them."}, "search": ["the learned potential PET-MAD, with D3's dispersion, relaxed 32 placings, and has a work of separation of 0.90 J/m² for this one", "AgYTe₂ ends, before relaxing and in one cell of its face, in Te, AgY at 1.4 Å, Te at 2.9 Å", "PdHg ends, before relaxing and in one cell of its face, in PdHg, PdHg at 2.4 Å", "PdHg's (101) is (111) on the fcc-like axes that are often used for it"], "other_endings": [], "bonding": "shortest distance across 2.63 Å (Pd–Te, the film's atom first); contacts within 1.17 times their covalent radii and 0.7 Å of both atoms' shortest: Pd–Te 4.5 per nm² at 2.63–2.77 Å, Pd–Ag 3.8 per nm² at 2.78–2.90 Å, Hg–Ag 3.0 per nm² at 2.80–3.01 Å, Hg–Te 3.8 per nm² at 2.87–3.08 Å, Pd–Y 3.0 per nm² at 2.93–3.25 Å, Hg–Y 3.0 per nm² at 3.22–3.48 Å", "structure": {"cell_A": [[9.267, 0.0, 0.0], [0.0, 14.249, 0.0], [0.0, 0.0, 50.4]], "symbols": "Te Ag Y Te Te Ag Y Te Te Ag Y Te Te Ag Y Te Te Ag Y Te Te Ag Y Te Te Ag Y Te Te Ag Y Te Te Ag Y Te Te Ag Y Te Te Ag Y Te Te Ag Y Te Te Ag Y Te Te Ag Y Te Te Ag Y Te Te Ag Y Te Te Ag Y Te Te Ag Y Te Te Ag Y Te Te Ag Y Te Te Ag Y Te Te Ag Y Te Te Ag Y Te Te Ag Y Te Te Ag Y Te Te Ag Y Te Te Ag Y Te Te Ag Y Te Pd Hg Pd Hg Pd Hg Pd Hg Pd Hg Pd Hg Pd Hg Pd Hg Pd Hg Pd Hg Pd Hg Pd Hg Pd Hg Pd Hg Pd Hg Pd Hg Pd Hg Pd Hg Pd Hg Pd Hg Pd Hg Pd Hg Pd Hg Pd Hg Pd Hg Pd Hg Pd Hg Pd Hg Pd Hg Pd Hg Pd Hg Pd Hg Pd Hg Pd Hg Pd Hg Pd Hg Pd Hg Pd Hg Pd Hg Pd Hg Pd Hg Pd Hg Pd Hg Pd Hg Pd Hg", "substrate_atoms": 112, "positions_from_the_learned_potential_A": [[3.52, 2.34, 7.4], [8.44, 0.66, 9.51], [1.19, 3.38, 8.99], [3.51, 5.1, 10.33], [1.3, 1.52, 11.29], [9.22, 3.66, 12.65], [3.66, 14.2, 12.65], [1.32, 5.68, 14.07], [3.31, 2.12, 14.75], [0.0, 0.0, 16.19], [0.94, 3.56, 16.19], [3.31, 5.0, 17.64], [1.32, 1.44, 18.31], [0.0, 3.56, 19.76], [3.7, 0.0, 19.76], [1.32, 5.68, 21.2], [3.31, 2.12, 21.88], [0.0, 0.0, 23.32], [0.94, 3.56, 23.32], [3.31, 5.0, 24.76], [1.32, 1.44, 25.44], [9.26, 3.5, 26.88], [3.67, 0.01, 26.88], [1.35, 5.59, 28.17], [3.82, 2.09, 29.12], [0.74, 0.36, 30.78], [1.34, 3.45, 30.31], [3.42, 5.26, 31.45], [3.52, 9.46, 7.4], [8.44, 7.78, 9.51], [1.19, 10.5, 8.99], [3.51, 12.23, 10.33], [1.3, 8.65, 11.29], [9.22, 10.79, 12.65], [3.66, 7.07, 12.65], [1.32, 12.81, 14.07], [3.31, 9.24, 14.75], [0.0, 7.12, 16.19], [0.94, 10.69, 16.19], [3.31, 12.13, 17.64], [1.32, 8.57, 18.31], [0.0, 10.69, 19.76], [3.7, 7.12, 19.76], [1.32, 12.81, 21.2], [3.31, 9.24, 21.88], [0.0, 7.12, 23.32], [0.94, 10.69, 23.32], [3.31, 12.13, 24.76], [1.32, 8.57, 25.44], [0.04, 10.69, 26.81], [3.65, 7.14, 26.89], [1.33, 12.77, 28.19], [3.35, 9.25, 29.12], [9.07, 8.11, 31.15], [1.14, 10.87, 30.59], [3.34, 13.11, 31.22], [8.16, 2.34, 7.4], [3.8, 0.66, 9.51], [5.83, 3.38, 8.99], [8.15, 5.1, 10.33], [5.93, 1.52, 11.29], [4.59, 3.66, 12.65], [8.29, 14.2, 12.65], [5.96, 5.68, 14.07], [7.94, 2.12, 14.75], [4.63, 0.0, 16.19], [5.57, 3.56, 16.19], [7.94, 5.0, 17.64], [5.96, 1.44, 18.31], [4.63, 3.56, 19.76], [8.33, 0.0, 19.76], [5.96, 5.68, 21.2], [7.94, 2.12, 21.88], [4.63, 0.0, 23.32], [5.57, 3.56, 23.32], [7.94, 5.0, 24.76], [5.96, 1.44, 25.44], [4.7, 3.62, 26.86], [8.28, 14.21, 26.89], [5.94, 5.79, 28.33], [8.15, 2.0, 29.18], [5.75, 0.47, 30.7], [5.97, 3.8, 30.62], [8.47, 5.36, 31.11], [8.16, 9.46, 7.4], [3.8, 7.78, 9.51], [5.83, 10.5, 8.99], [8.15, 12.23, 10.33], [5.93, 8.65, 11.29], [4.59, 10.79, 12.65], [8.29, 7.07, 12.65], [5.96, 12.81, 14.07], [7.94, 9.24, 14.75], [4.63, 7.12, 16.19], [5.57, 10.69, 16.19], [7.94, 12.13, 17.64], [5.96, 8.57, 18.31], [4.63, 10.69, 19.76], [8.33, 7.12, 19.76], [5.96, 12.81, 21.2], [7.94, 9.24, 21.88], [4.63, 7.12, 23.32], [5.57, 10.69, 23.32], [7.94, 12.13, 24.76], [5.96, 8.57, 25.44], [4.56, 10.58, 26.85], [8.33, 7.14, 26.92], [5.9, 12.69, 28.14], [8.01, 9.4, 29.02], [5.11, 7.53, 30.63], [5.59, 10.77, 30.54], [7.92, 12.72, 31.14], [4.84, 10.41, 42.72], [6.39, 12.77, 43.0], [4.84, 12.45, 40.48], [6.39, 10.05, 40.46], [4.85, 9.67, 38.14], [6.39, 12.05, 38.14], [4.83, 11.69, 35.84], [6.33, 9.3, 35.75], [5.16, 9.2, 32.9], [6.38, 11.54, 33.54], [4.84, 0.92, 42.72], [6.39, 3.27, 43.0], [4.84, 2.95, 40.48], [6.39, 0.55, 40.46], [4.85, 0.17, 38.14], [6.39, 2.55, 38.14], [4.85, 2.17, 35.74], [6.37, 14.08, 35.79], [4.81, 13.85, 33.42], [6.38, 1.92, 33.16], [4.84, 5.66, 42.72], [6.39, 8.02, 43.0], [4.84, 7.7, 40.48], [6.39, 5.3, 40.46], [4.85, 4.92, 38.14], [6.39, 7.3, 38.14], [4.88, 6.88, 35.83], [6.41, 4.53, 35.78], [4.9, 4.27, 33.45], [6.36, 6.75, 33.31], [7.93, 10.41, 42.72], [0.21, 12.77, 43.0], [7.93, 12.45, 40.48], [0.21, 10.05, 40.46], [7.94, 9.67, 38.14], [0.21, 12.05, 38.14], [7.93, 11.66, 35.88], [0.24, 9.3, 35.78], [7.91, 9.11, 33.5], [0.19, 11.55, 33.54], [7.93, 0.92, 42.72], [0.21, 3.27, 43.0], [7.93, 2.95, 40.48], [0.21, 0.55, 40.46], [7.94, 0.17, 38.14], [0.21, 2.55, 38.14], [7.94, 2.14, 35.64], [0.25, 14.08, 35.78], [7.95, 13.92, 33.53], [0.23, 1.97, 33.15], [7.93, 5.66, 42.72], [0.21, 8.02, 43.0], [7.93, 7.7, 40.48], [0.21, 5.3, 40.46], [7.94, 4.92, 38.14], [0.21, 7.3, 38.14], [7.89, 6.93, 35.81], [0.2, 4.54, 35.77], [7.9, 4.25, 33.44], [0.3, 6.76, 33.56], [1.76, 10.41, 42.72], [3.3, 12.77, 43.0], [1.76, 12.45, 40.48], [3.3, 10.05, 40.46], [1.76, 9.67, 38.14], [3.3, 12.05, 38.14], [1.78, 11.68, 35.82], [3.3, 9.31, 35.77], [1.47, 9.24, 33.08], [3.33, 11.2, 33.46], [1.76, 0.92, 42.72], [3.3, 3.27, 43.0], [1.76, 2.95, 40.48], [3.3, 0.55, 40.46], [1.76, 0.17, 38.14], [3.3, 2.55, 38.14], [1.74, 2.19, 35.75], [3.29, 14.08, 35.77], [1.79, 13.85, 33.36], [3.3, 1.98, 33.32], [1.76, 5.66, 42.72], [3.3, 8.02, 43.0], [1.76, 7.7, 40.48], [3.3, 5.3, 40.46], [1.76, 4.92, 38.14], [3.3, 7.3, 38.14], [1.77, 6.9, 35.88], [3.3, 4.57, 35.75], [1.75, 4.28, 33.4], [3.3, 7.29, 33.53]], "relaxed_positions_A": [[3.52, 2.34, 7.4], [8.44, 0.66, 9.51], [1.19, 3.38, 8.99], [3.51, 5.1, 10.33], [1.3, 1.52, 11.29], [9.22, 3.66, 12.65], [3.66, 14.2, 12.65], [1.32, 5.68, 14.07], [3.31, 2.12, 14.75], [0.0, 0.0, 16.19], [0.94, 3.56, 16.19], [3.31, 5.0, 17.64], [1.32, 1.44, 18.31], [0.0, 3.56, 19.76], [3.7, 0.0, 19.76], [1.32, 5.68, 21.2], [3.31, 2.12, 21.88], [0.0, 0.0, 23.32], [0.94, 3.56, 23.32], [3.31, 5.0, 24.76], [1.32, 1.44, 25.44], [9.28, 3.49, 26.89], [3.68, -0.0, 26.87], [1.33, 5.6, 28.18], [3.75, 2.03, 29.19], [0.71, 0.38, 30.84], [1.28, 3.49, 30.29], [3.4, 5.24, 31.5], [3.52, 9.46, 7.4], [8.44, 7.78, 9.51], [1.19, 10.5, 8.99], [3.51, 12.23, 10.33], [1.3, 8.65, 11.29], [9.22, 10.79, 12.65], [3.66, 7.07, 12.65], [1.32, 12.81, 14.07], [3.31, 9.24, 14.75], [0.0, 7.12, 16.19], [0.94, 10.69, 16.19], [3.31, 12.13, 17.64], [1.32, 8.57, 18.31], [0.0, 10.69, 19.76], [3.7, 7.12, 19.76], [1.32, 12.81, 21.2], [3.31, 9.24, 21.88], [0.0, 7.12, 23.32], [0.94, 10.69, 23.32], [3.31, 12.13, 24.76], [1.32, 8.57, 25.44], [0.03, 10.67, 26.81], [3.67, 7.13, 26.87], [1.33, 12.76, 28.2], [3.35, 9.18, 29.13], [9.01, 8.14, 31.21], [1.15, 10.81, 30.57], [3.35, 13.06, 31.22], [8.16, 2.34, 7.4], [3.8, 0.66, 9.51], [5.83, 3.38, 8.99], [8.15, 5.1, 10.33], [5.93, 1.52, 11.29], [4.59, 3.66, 12.65], [8.29, 14.2, 12.65], [5.96, 5.68, 14.07], [7.94, 2.12, 14.75], [4.63, 0.0, 16.19], [5.57, 3.56, 16.19], [7.94, 5.0, 17.64], [5.96, 1.44, 18.31], [4.63, 3.56, 19.76], [8.33, 0.0, 19.76], [5.96, 5.68, 21.2], [7.94, 2.12, 21.88], [4.63, 0.0, 23.32], [5.57, 3.56, 23.32], [7.94, 5.0, 24.76], [5.96, 1.44, 25.44], [4.68, 3.59, 26.89], [8.29, 14.2, 26.88], [5.93, 5.75, 28.34], [8.12, 1.95, 29.22], [5.79, 0.5, 30.84], [5.91, 3.77, 30.61], [8.39, 5.36, 31.17], [8.16, 9.46, 7.4], [3.8, 7.78, 9.51], [5.83, 10.5, 8.99], [8.15, 12.23, 10.33], [5.93, 8.65, 11.29], [4.59, 10.79, 12.65], [8.29, 7.07, 12.65], [5.96, 12.81, 14.07], [7.94, 9.24, 14.75], [4.63, 7.12, 16.19], [5.57, 10.69, 16.19], [7.94, 12.13, 17.64], [5.96, 8.57, 18.31], [4.63, 10.69, 19.76], [8.33, 7.12, 19.76], [5.96, 12.81, 21.2], [7.94, 9.24, 21.88], [4.63, 7.12, 23.32], [5.57, 10.69, 23.32], [7.94, 12.13, 24.76], [5.96, 8.57, 25.44], [4.56, 10.56, 26.88], [8.32, 7.13, 26.9], [5.89, 12.69, 28.17], [7.99, 9.35, 29.02], [5.17, 7.54, 30.72], [5.56, 10.74, 30.53], [7.95, 12.64, 31.14], [4.84, 10.52, 42.74], [6.38, 12.87, 43.02], [4.84, 12.56, 40.49], [6.38, 10.16, 40.48], [4.84, 9.78, 38.15], [6.39, 12.15, 38.15], [4.82, 11.76, 35.85], [6.33, 9.37, 35.8], [5.15, 9.2, 32.99], [6.39, 11.53, 33.56], [4.84, 1.02, 42.74], [6.38, 3.37, 43.02], [4.84, 3.06, 40.49], [6.38, 0.66, 40.48], [4.84, 0.28, 38.15], [6.39, 2.65, 38.15], [4.83, 2.24, 35.79], [6.37, 14.14, 35.8], [4.82, 13.85, 33.42], [6.41, 1.93, 33.27], [4.84, 5.77, 42.74], [6.38, 8.12, 43.02], [4.84, 7.81, 40.49], [6.38, 5.41, 40.48], [4.84, 5.03, 38.15], [6.39, 7.4, 38.15], [4.86, 6.96, 35.84], [6.4, 4.61, 35.8], [4.91, 4.24, 33.48], [6.36, 6.76, 33.37], [7.93, 10.52, 42.74], [0.2, 12.87, 43.02], [7.93, 12.56, 40.49], [0.21, 10.16, 40.48], [7.93, 9.78, 38.15], [0.21, 12.15, 38.15], [7.93, 11.73, 35.89], [0.23, 9.37, 35.81], [7.91, 9.12, 33.56], [0.19, 11.55, 33.55], [7.93, 1.02, 42.74], [0.2, 3.37, 43.02], [7.93, 3.06, 40.49], [0.21, 0.66, 40.48], [7.93, 0.28, 38.15], [0.21, 2.65, 38.15], [7.95, 2.21, 35.73], [0.24, 14.14, 35.79], [7.94, 13.88, 33.53], [0.22, 1.95, 33.23], [7.93, 5.77, 42.74], [0.2, 8.12, 43.02], [7.93, 7.81, 40.49], [0.21, 5.41, 40.48], [7.93, 5.03, 38.15], [0.21, 7.4, 38.15], [7.89, 6.99, 35.84], [0.21, 4.62, 35.8], [7.94, 4.25, 33.51], [0.3, 6.78, 33.59], [1.75, 10.52, 42.74], [3.29, 12.87, 43.02], [1.75, 12.56, 40.49], [3.29, 10.16, 40.48], [1.75, 9.78, 38.15], [3.3, 12.15, 38.15], [1.78, 11.75, 35.83], [3.3, 9.37, 35.77], [1.48, 9.25, 33.14], [3.33, 11.25, 33.47], [1.75, 1.02, 42.74], [3.29, 3.37, 43.02], [1.75, 3.06, 40.49], [3.29, 0.66, 40.48], [1.75, 0.28, 38.15], [3.3, 2.65, 38.15], [1.76, 2.25, 35.78], [3.29, 14.13, 35.77], [1.78, 13.85, 33.36], [3.31, 1.95, 33.37], [1.75, 5.77, 42.74], [3.29, 8.12, 43.02], [1.75, 7.81, 40.49], [3.29, 5.41, 40.48], [1.75, 5.03, 38.15], [3.3, 7.4, 38.15], [1.78, 6.96, 35.89], [3.3, 4.64, 35.76], [1.73, 4.24, 33.43], [3.29, 7.29, 33.52]], "largest_force_eV_per_A": 0.026}, "notes_on_the_results": {"warnings": ["The joined cell has rearranged, moving an atom of Ag in AgYTe₂ by 1.3 Å, and another search could end elsewhere."]}, "run_times": ["structure search with the learned potential PET-MAD and D3 (202 atoms): 275 s on 16 vCPUs (AMD EPYC).", "r²SCAN+rVV10 potentials and edges of a bulk crystal in our DFT code (8 atoms): 6 s on 16 vCPUs (AMD EPYC).", "HSE06 band edges of a bulk crystal in our DFT code (8 atoms): 19 s on 16 vCPUs (AMD EPYC).", "r²SCAN+rVV10 relaxation of a slab in our DFT code, 3 runs (90 to 202 atoms): 131 to 1,490 s each on 16 vCPUs (AMD EPYC, Intel Xeon).", "r²SCAN+rVV10 single point of a slab in our DFT code (202 atoms): 536 s on 60 vCPUs (AMD EPYC).", "r²SCAN+rVV10 single point of a slab in our DFT code, 2 runs (90 to 112 atoms): 160 to 197 s each on 16 vCPUs (AMD EPYC, Intel Xeon)."]}